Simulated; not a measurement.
{"material": "R32 Ni₃Se₂(10-11) on P-4m2 InGaP₂(100) [zincblende (110)]", "family": "metals on semiconductors and insulators", "design": {"substrate": "InGaP2", "film": "Ni3Se2", "fit": 1}, "method": "One abrupt interface between two stoichiometric slabs in vacuum, at 0 K, with the film strained to the substrate. Indices are on the axes of each space group's standard setting. Each crystal was relaxed beforehand in r²SCAN+rVV10 in VASP. The learned potential PET-MAD ranked its faces and endings, and with D3 chose the arrangement, and but for magnetic metals and some other magnets set the film's thinning and inner displacements and each slab's far face, which DFT holds as they are. r²SCAN+rVV10 in our DFT code (PAW, 480 eV, dipole correction) relaxed up to 6 Å on each side of the interface, and the same atoms of each slab alone, for up to three pairs of endings. The values are those of the pair with the highest work of separation less the cost of its two cuts, which is the potential's less what the bare slabs gain in DFT. Band edges are those of the unstrained bulk crystals in HSE06, plus any spin–orbit shift from r²SCAN in VASP, lined up by the atoms' potentials in each slab's middle, and followed to the interface along any field there.", "check_against_measurements": {"summary": "The barriers were compared with published measurements on 249 pairs, whatever face was measured and with a pair's two barriers related by its measured gap, and were 0.45 eV off for electrons and 0.53 for holes (root mean square), with the largest misses on wide gaps. Their differences between two substrates under one metal beat predicting none, though for electrons only narrowly without the gaps of over 5 eV, but those between two metals on one substrate didn't: they were 0.44 eV off against 0.38, though 70% of those measured at 0.2 eV or more had the right sign. The works were compared with those of 62 pairs, mostly from liquid drops on ceramics or glass and then raised by 28% (the median by which the solid metals' calculated surface energies exceed their liquids' measured surface tensions), and were 0.76 J/m² too high on average, most of all on nitrides, SiC and diamond, and their differences were worse than predicting none (1.04 against 0.54 J/m²). The dipole is unchecked. Where two metals' barriers were calculated to differ by 0.65 eV or more, the measured difference was typically a third of that, so a ranking of metals is the calculation's, and may not hold in real contacts. The 25 electron barriers that were calculated at 0.6 eV or less, with 1.5 eV or more for holes, were 0.5 eV too low on average. About a fifth of the library was added after this comparison: most of its magnets, ordered alloys and semimetals, every crystal of over 24 atoms, and those with Pr, Nd or a noble gas. Eleven electron barriers with those metals, seven of them Cr's, were then 0.77 eV off, or 0.43 without Cr on BN, which was 2.2 eV too low. Three more were stopped unfinished.", "properties": {"electron barrier": {"bar": "missed, with an error in a change of substrate of 0.63 eV, against a bar of 0.40 and 1.31 for predicting no change", "least_change_taken_as_resolved": "0.65 eV"}, "hole barrier": {"bar": "missed, with an error in a change of substrate of 0.80 eV, against a bar of 0.40 and 1.71 for predicting no change", "least_change_taken_as_resolved": "0.8 eV"}}, "failed": {"a barrier's change between two metals on one substrate": "an error of 0.44 eV, against a bar of 0.40 and 0.38 for predicting no change", "work of separation": "an error in a change of 1.04 J/m², against a bar of 0.45 and 0.54 for predicting no change"}}, "known_limit": "Against measurements of liquid metals on crystals with a gap, this method's works of separation did worse than predicting no change. They are those of ideal, clean faces, and can be many times the measured ones, above all on diamond, SiC and nitrides.", "warnings": ["Under this face, InGaP₂'s ordered cell has planes with unlike shares of In and Ga, where a random alloy's are alike. So its bare levels and the values belong to this ordering and ending, and needn't be the alloy's.", "InGaP₂ is a small ordered cell, which stands for a crystal whose mixed atoms are usually disordered. Its gap and band edges may differ from a random one's by a few tenths of an eV.", "Nothing tests how far the two crystals would react in time, or whether this interface could be grown. Other faces, endings or oxygen contents can give very different values."], "substrate": {"formula": "InGaP2", "space_group": "P-4m2", "lattice_lengths_A": [3.985, 3.985, 5.709], "face": "(100)", "cells_in_the_ending": 1, "outer_planes_before_relaxing": "GaP, InP at 2.0 Å", "on_the_relaxed_bare_face": "each element's outermost atom lies at a depth of 0.0 Å for P, 0.7 Å for Ga and 2.1 Å for In", "hse06_gap_eV": 1.78, "r2scan_rvv10_gap_without_spin_orbit_coupling_eV": 1.39, "spin_orbit_coupling_included": true, "bare_ionisation_energy_eV": 5.76, "bare_electron_affinity_eV": 3.98}, "film": {"formula": "Ni3Se2", "space_group": "R32", "lattice_lengths_A": [5.96, 5.96, 7.173], "face": "(10-11)", "cells_in_the_ending": 1, "outer_planes_before_relaxing": "NiSe, Ni at 1.1 Å, NiSe at 2.1 Å", "on_the_relaxed_bare_face": "each element's outermost atom lies at a depth of 0.0 Å for Se and 0.3 Å for Ni", "note": "The lattice lengths are the unstrained crystal's, and the bare levels the strained film's.", "bare_work_function_eV": 4.64}, "fit": "4 cells of Ni₃Se₂(10-11) on 3 of InGaP₂(100), with [10-1-2] along [001], in 68.2 Å² and 132 atoms; the film is strained by +0.3% and −3.1% in the plane and +1.5% along its normal", "values": {"electron_barrier_eV": 0.6, "hole_barrier_eV": 1.18, "work_of_separation_J_per_m2": 0.81, "shortest_distance_across_A": 2.2, "interface_dipole_eV": 0.06}, "standard_errors": {}, "definitions": {"electron_barrier_eV": "The substrate's conduction edge less the Fermi level.", "hole_barrier_eV": "The Fermi level less the substrate's valence edge.", "work_of_separation_J_per_m2": "The energy to part the interface into two relaxed slabs, with the film still strained.", "shortest_distance_across_A": "The shortest distance between an atom of the substrate and one of the film.", "interface_dipole_eV": "How far joining raises the film's levels against the substrate's, from where a common vacuum level puts them."}, "search": ["the learned potential PET-MAD, with D3's dispersion, relaxed 32 placings of 2 pairs of endings, and has a work of separation of 0.97 J/m² for this one", "InGaP₂ ends, before relaxing and in one cell of its face, in GaP, InP at 2.0 Å", "Ni₃Se₂ ends, before relaxing and in one cell of its face, in NiSe, Ni at 1.1 Å, NiSe at 2.1 Å", "InGaP₂'s indices are on its ordered cell's axes, and its (100) is the (110) face of its parent zincblende", "Ni₃Se₂ is chiral, and the search may have laid it in either hand"], "other_endings": ["in the same DFT with InGaP₂ ending in InP, GaP at 2.0 Å, which ranks 0.10 J/m² behind: electron barrier 0.91 eV, hole barrier 0.87 eV, dipole +0.09 eV and work of separation 0.71 J/m², with a bare ionisation energy of 5.42 eV for InGaP₂ and Ni–P nearest across (its joined cell's furthest atom, of P, moved 0.29 Å)"], "bonding": "shortest distance across 2.20 Å (Ni–P, the film's atom first); contacts within 1.17 times their covalent radii and 0.7 Å of both atoms' shortest: Ni–P 5.9 per nm² at 2.20–2.26 Å, Ni–Ga 2.9 per nm² at 2.31–2.70 Å, Se–P 1.5 per nm² at 2.50 Å, Se–Ga 2.9 per nm² at 2.57–2.61 Å", "structure": {"cell_A": [[0.0, 5.709, 0.0], [-11.954, 0.0, 0.0], [0.0, 0.0, 48.0]], "symbols": "In P Ga P In P Ga P In P Ga P In P Ga P In P Ga P In P Ga P In P Ga P In P Ga P In P Ga P In P Ga P In P Ga P In P Ga P In P Ga P In P Ga P In P Ga P In P Ga P In P Ga P In P Ga P Se Ni Ni Ni Se Se Ni Ni Ni Se Se Ni Ni Ni Se Se Ni Ni Ni Se Se Ni Ni Ni Se Se Ni Ni Ni Se Se Ni Ni Ni Se Se Ni Ni Ni Se Se Ni Ni Ni Se Se Ni Ni Ni Se Se Ni Ni Ni Se Se Ni Ni Ni Se", "substrate_atoms": 72, "positions_from_the_learned_potential_A": [[-7.98, 5.31, 7.11], [-5.98, 3.95, 6.54], [-5.98, 2.84, 8.65], [-7.97, 1.53, 8.68], [-7.97, 5.7, 10.72], [-5.98, 4.13, 10.68], [-5.98, 2.85, 12.68], [-7.97, 1.55, 12.68], [-7.97, 0.0, 14.68], [-5.98, 4.16, 14.68], [-5.98, 2.85, 16.67], [-7.97, 1.55, 16.67], [-7.97, 0.0, 18.66], [-5.98, 4.16, 18.66], [-5.98, 2.85, 20.65], [-7.97, 1.55, 20.65], [-7.97, 0.0, 22.65], [-5.98, 4.16, 22.65], [-5.96, 2.83, 24.58], [-7.98, 1.55, 24.63], [-8.03, 5.64, 26.57], [-5.98, 4.21, 26.51], [-6.18, 2.79, 28.32], [-7.88, 1.28, 28.65], [-3.99, 5.31, 7.11], [-2.0, 3.95, 6.54], [-1.99, 2.84, 8.65], [-3.98, 1.53, 8.68], [-3.98, 5.7, 10.72], [-1.99, 4.13, 10.68], [-1.99, 2.85, 12.68], [-3.98, 1.55, 12.68], [-3.98, 0.0, 14.68], [-1.99, 4.16, 14.68], [-1.99, 2.85, 16.67], [-3.98, 1.55, 16.67], [-3.98, 0.0, 18.66], [-1.99, 4.16, 18.66], [-1.99, 2.85, 20.65], [-3.98, 1.55, 20.65], [-3.98, 0.0, 22.65], [-1.99, 4.16, 22.65], [-1.99, 2.86, 24.61], [-3.98, 1.55, 24.67], [-4.02, 0.07, 26.74], [-1.98, 4.31, 26.51], [-1.95, 2.87, 28.3], [-4.05, 1.88, 28.6], [-0.01, 5.31, 7.11], [-9.97, 3.95, 6.54], [-9.96, 2.84, 8.65], [-11.95, 1.53, 8.68], [-11.95, 5.7, 10.72], [-9.96, 4.13, 10.68], [-9.96, 2.85, 12.68], [0.0, 1.55, 12.68], [0.0, 0.0, 14.68], [-9.96, 4.16, 14.68], [-9.96, 2.85, 16.67], [0.0, 1.55, 16.67], [0.0, 0.0, 18.66], [-9.96, 4.16, 18.66], [-9.96, 2.85, 20.65], [0.0, 1.55, 20.65], [0.0, 0.0, 22.65], [-9.96, 4.16, 22.65], [-9.98, 2.83, 24.6], [-11.95, 1.52, 24.69], [-11.85, 0.02, 26.75], [-9.98, 4.04, 26.65], [-9.87, 2.61, 28.55], [-0.33, 1.32, 28.89], [-3.96, 3.67, 41.46], [-4.81, 1.57, 41.14], [-5.47, 5.08, 40.28], [-1.62, 0.17, 39.17], [-3.92, 0.75, 39.15], [-3.9, 3.78, 37.1], [-4.64, 1.57, 37.07], [-5.43, 5.13, 36.01], [-1.66, 0.14, 34.97], [-3.91, 0.79, 34.91], [-3.95, 3.77, 32.85], [-4.62, 1.53, 32.81], [-5.38, 5.14, 31.65], [-4.73, 2.78, 30.58], [-3.68, 0.69, 30.73], [-9.94, 3.67, 41.46], [-10.78, 1.57, 41.14], [-11.44, 5.08, 40.28], [-7.6, 0.17, 39.17], [-9.89, 0.75, 39.15], [-9.87, 3.78, 37.1], [-10.61, 1.57, 37.07], [-11.4, 5.13, 36.01], [-7.6, 0.16, 34.94], [-9.85, 0.77, 34.94], [-9.86, 3.72, 32.93], [-10.62, 1.53, 32.85], [-11.39, 4.96, 31.83], [-11.17, 2.4, 30.46], [-9.84, 0.58, 30.89], [-6.95, 0.82, 41.46], [-7.79, 4.42, 41.14], [-8.45, 2.23, 40.28], [-4.61, 3.03, 39.17], [-6.9, 3.6, 39.15], [-6.89, 0.93, 37.1], [-7.62, 4.42, 37.07], [-8.42, 2.28, 36.01], [-4.65, 3.0, 34.96], [-6.9, 3.66, 34.89], [-6.87, 0.97, 32.82], [-7.62, 4.48, 32.78], [-8.48, 2.36, 31.67], [-7.6, 0.29, 30.62], [-6.92, 3.79, 30.56], [-0.97, 0.82, 41.46], [-1.82, 4.42, 41.14], [-2.48, 2.23, 40.28], [-10.59, 3.03, 39.17], [-0.93, 3.6, 39.15], [-0.91, 0.93, 37.1], [-1.65, 4.42, 37.07], [-2.44, 2.28, 36.01], [-10.62, 2.98, 34.98], [-0.92, 3.65, 34.9], [-0.9, 0.97, 32.93], [-1.69, 4.49, 32.81], [-2.45, 2.35, 31.79], [-1.33, 0.41, 30.67], [-1.1, 3.83, 30.56]], "relaxed_positions_A": [[-7.98, 5.31, 7.11], [-5.98, 3.95, 6.54], [-5.98, 2.84, 8.65], [-7.97, 1.53, 8.68], [-7.97, 5.7, 10.72], [-5.98, 4.13, 10.68], [-5.98, 2.85, 12.68], [-7.97, 1.55, 12.68], [-7.97, 0.0, 14.68], [-5.98, 4.16, 14.68], [-5.98, 2.85, 16.67], [-7.97, 1.55, 16.67], [-7.97, 0.0, 18.66], [-5.98, 4.16, 18.66], [-5.98, 2.85, 20.65], [-7.97, 1.55, 20.65], [-7.97, 0.0, 22.65], [-5.98, 4.16, 22.65], [-5.95, 2.83, 24.59], [-7.98, 1.56, 24.62], [-8.03, 5.65, 26.56], [-5.98, 4.23, 26.5], [-6.19, 2.81, 28.31], [-7.84, 1.26, 28.65], [-3.99, 5.31, 7.11], [-2.0, 3.95, 6.54], [-1.99, 2.84, 8.65], [-3.98, 1.53, 8.68], [-3.98, 5.7, 10.72], [-1.99, 4.13, 10.68], [-1.99, 2.85, 12.68], [-3.98, 1.55, 12.68], [-3.98, 0.0, 14.68], [-1.99, 4.16, 14.68], [-1.99, 2.85, 16.67], [-3.98, 1.55, 16.67], [-3.98, 0.0, 18.66], [-1.99, 4.16, 18.66], [-1.99, 2.85, 20.65], [-3.98, 1.55, 20.65], [-3.98, 0.0, 22.65], [-1.99, 4.16, 22.65], [-1.99, 2.86, 24.62], [-3.97, 1.54, 24.67], [-4.02, 0.09, 26.77], [-1.98, 4.32, 26.5], [-1.94, 2.89, 28.3], [-4.05, 1.92, 28.6], [-0.01, 5.31, 7.11], [-9.97, 3.95, 6.54], [-9.96, 2.84, 8.65], [-11.95, 1.53, 8.68], [-11.95, 5.7, 10.72], [-9.96, 4.13, 10.68], [-9.96, 2.85, 12.68], [0.0, 1.55, 12.68], [0.0, 0.0, 14.68], [-9.96, 4.16, 14.68], [-9.96, 2.85, 16.67], [0.0, 1.55, 16.67], [0.0, 0.0, 18.66], [-9.96, 4.16, 18.66], [-9.96, 2.85, 20.65], [0.0, 1.55, 20.65], [0.0, 0.0, 22.65], [-9.96, 4.16, 22.65], [-9.98, 2.84, 24.62], [-11.95, 1.53, 24.69], [-11.83, 0.01, 26.75], [-9.96, 4.04, 26.68], [-9.78, 2.65, 28.65], [-0.38, 1.28, 28.88], [-3.98, 3.63, 41.49], [-4.82, 1.52, 41.17], [-5.48, 5.03, 40.31], [-1.64, 0.13, 39.2], [-3.93, 0.7, 39.18], [-3.91, 3.74, 37.13], [-4.65, 1.52, 37.1], [-5.44, 5.09, 36.04], [-1.67, 0.1, 35.02], [-3.92, 0.75, 34.94], [-3.95, 3.74, 32.88], [-4.64, 1.52, 32.83], [-5.39, 5.09, 31.7], [-4.74, 2.74, 30.59], [-3.69, 0.68, 30.75], [-9.95, 3.63, 41.49], [-10.8, 1.52, 41.17], [-11.46, 5.03, 40.31], [-7.61, 0.13, 39.2], [-9.91, 0.7, 39.18], [-9.89, 3.74, 37.13], [-10.63, 1.52, 37.1], [-11.42, 5.09, 36.04], [-7.62, 0.12, 34.96], [-9.88, 0.74, 34.97], [-9.84, 3.68, 32.98], [-10.63, 1.51, 32.86], [-11.39, 4.89, 31.85], [-11.21, 2.35, 30.44], [-9.84, 0.55, 30.93], [-6.97, 0.77, 41.49], [-7.81, 4.37, 41.17], [-8.47, 2.18, 40.31], [-4.63, 2.98, 39.2], [-6.92, 3.56, 39.18], [-6.9, 0.88, 37.13], [-7.64, 4.37, 37.1], [-8.43, 2.23, 36.04], [-4.65, 2.96, 34.98], [-6.9, 3.62, 34.93], [-6.88, 0.94, 32.85], [-7.62, 4.46, 32.82], [-8.48, 2.35, 31.69], [-7.58, 0.31, 30.66], [-6.95, 3.8, 30.55], [-0.99, 0.77, 41.49], [-1.83, 4.37, 41.17], [-2.49, 2.18, 40.31], [-10.6, 2.98, 39.2], [-0.94, 3.56, 39.18], [-0.92, 0.88, 37.13], [-1.66, 4.37, 37.1], [-2.45, 2.23, 36.04], [-10.62, 2.94, 35.01], [-0.94, 3.62, 34.93], [-0.92, 0.96, 32.98], [-1.7, 4.48, 32.85], [-2.45, 2.35, 31.81], [-1.28, 0.44, 30.72], [-1.11, 3.84, 30.58]], "largest_force_eV_per_A": 0.013}, "run_times": ["structure search with the learned potential PET-MAD and D3 (132 atoms): 261 s on 16 vCPUs (AMD EPYC).", "r²SCAN+rVV10 potentials and edges of a bulk crystal in our DFT code (4 atoms): 5 s on 16 vCPUs (AMD EPYC).", "HSE06 band edges of a bulk crystal in our DFT code (4 atoms): 8 s on 16 vCPUs (AMD EPYC).", "r²SCAN+rVV10 relaxation of a slab in our DFT code, 5 runs (60 to 132 atoms): 83 to 1,231 s each on 16 vCPUs (AMD EPYC, Intel Xeon).", "r²SCAN+rVV10 single point of a slab in our DFT code, 2 runs (132 atoms): 246 to 328 s each on 60 vCPUs (Intel Xeon).", "r²SCAN+rVV10 single point of a slab in our DFT code, 3 runs (60 to 72 atoms): 92 to 292 s each on 16 vCPUs (AMD EPYC, Intel Xeon)."]}